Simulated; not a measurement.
{"series": "On BaF₂(111), one Ba atom takes 2 of a neutral base", "what_changes": "the ligand", "about": "These values are gathered from the members' own records, and the series may have further members that aren't given here. A pair of members is compared in the methods that have both. The methods disagree on it if two put it in opposite orders, each by more than any stated margin, and it's otherwise too close to tell if one is within that margin. Signs are counted likewise. A percentage is null where the mean size is within the margin. Agreement between methods doesn't show that they're right.", "quantities": [{"quantity": "the energy to take up the last ligand, in eV", "methods_and_checks": ["A model of a step in thermal atomic layer etching. Materials and reagents are varied systematically, so this pair needn't be a known or workable etch. Each value is the energy of its equation's right side less the left, so a large positive one is a very unfavourable step. What isn't in square brackets is a gas. Each gas is the one written molecule, though some would condense or form dimers, as those of Al and Ga do strongly. Plane-wave PAW DFT, with no zero-point terms. Learned potentials proposed the structures, r²SCAN+rVV10 converged them, and any other method is a single point on those. RPBE has no dispersion term, so can put a state that dispersion binds, as it does a large adsorbed molecule, far too high. This sort of step hasn't been checked against measurements on surfaces. With two or more ligands on the atom, one search alone can miss a far lower form. "], "members": [{"member": "CO", "note": "[Ba with 1 CO] + CO → [Ba with 2 CO].", "r²SCAN+rVV10": -0.18, "HSE06-D3(BJ)": -0.13, "rev-vdW-DF2": -0.1, "RPBE": 0.25, "ωB97M-V": -0.15}, {"member": "NH₃", "note": "[Ba with 1 NH₃] + NH₃ → [Ba with 2 NH₃].", "r²SCAN+rVV10": -0.42, "HSE06-D3(BJ)": -0.37, "rev-vdW-DF2": -0.32, "RPBE": 0.06, "ωB97M-V": -0.4}, {"member": "PEt₃", "note": "One of its states wasn't found as a sound minimum, though it may have one."}, {"member": "PMe₃", "note": "One of its states wasn't found as a sound minimum, though it may have one."}, {"member": "py", "note": "[Ba with 1 py] + pyridine → [Ba with 2 py]. py is pyridine.", "r²SCAN+rVV10": -0.52, "HSE06-D3(BJ)": -0.55, "rev-vdW-DF2": -0.41, "RPBE": 0.28, "ωB97M-V": -0.53}], "agreement": {"margin": 0.03, "all methods but RPBE": {"on_each_member's_sign": {"agree": 3, "disagree": 0}, "on_each_pair's_order": {"agree": 3, "disagree": 0}}, "all methods": {"on_each_member's_sign": {"agree": 0, "disagree": 3}, "on_each_pair's_order": {"agree": 1, "disagree": 1, "too_close_to_tell": 1}}, "HSE06-D3(BJ) against r²SCAN+rVV10": {"on_each_member's_sign": {"agree": 3, "disagree": 0}, "on_each_pair's_order": {"agree": 3, "disagree": 0}, "mean_difference": 0.0233, "mean_absolute_difference_as_percent_of_the_mean_size": 11.6, "mean_absolute_difference_in_changes_between_members_as_percent_of_their_mean_size": 23.5}, "rev-vdW-DF2 against r²SCAN+rVV10": {"on_each_member's_sign": {"agree": 3, "disagree": 0}, "on_each_pair's_order": {"agree": 3, "disagree": 0}, "mean_difference": 0.0967, "mean_absolute_difference_as_percent_of_the_mean_size": 25.9, "mean_absolute_difference_in_changes_between_members_as_percent_of_their_mean_size": 8.8}, "ωB97M-V against r²SCAN+rVV10": {"on_each_member's_sign": {"agree": 3, "disagree": 0}, "on_each_pair's_order": {"agree": 3, "disagree": 0}, "mean_difference": 0.0133, "mean_absolute_difference_as_percent_of_the_mean_size": 5.4, "mean_absolute_difference_in_changes_between_members_as_percent_of_their_mean_size": 11.8}, "RPBE against r²SCAN+rVV10": {"on_each_member's_sign": {"agree": 0, "disagree": 3}, "on_each_pair's_order": {"agree": 1, "disagree": 1, "too_close_to_tell": 1}, "mean_difference": 0.57, "mean_absolute_difference_as_percent_of_the_mean_size": 152.7, "mean_absolute_difference_in_changes_between_members_as_percent_of_their_mean_size": 108.8}}}, {"quantity": "the energy for the atom to leave with its ligands, in eV", "methods_and_checks": ["A model of a step in thermal atomic layer etching. Materials and reagents are varied systematically, so this pair needn't be a known or workable etch. Each value is the energy of its equation's right side less the left, so a large positive one is a very unfavourable step. What isn't in square brackets is a gas. Each gas is the one written molecule, though some would condense or form dimers, as those of Al and Ga do strongly. Plane-wave PAW DFT, with no zero-point terms. Learned potentials proposed the structures, r²SCAN+rVV10 converged them, and any other method is a single point on those. RPBE has no dispersion term, so can put a state that dispersion binds, as it does a large adsorbed molecule, far too high. This sort of step hasn't been checked against measurements on surfaces. With two or more ligands on the atom, one search alone can miss a far lower form. "], "members": [{"member": "CO", "note": "[Ba with 2 CO] → [vacancy] + BaF₂(CO)₂.", "r²SCAN+rVV10": 5.84, "HSE06-D3(BJ)": 5.77, "rev-vdW-DF2": 5.31, "RPBE": 3.81, "ωB97M-V": 6.09}, {"member": "NH₃", "note": "[Ba with 2 NH₃] → [vacancy] + BaF₂(NH₃)₂.", "r²SCAN+rVV10": 5.51, "HSE06-D3(BJ)": 5.4, "rev-vdW-DF2": 4.99, "RPBE": 3.51, "ωB97M-V": 5.68}, {"member": "PEt₃", "note": "One of its states wasn't found as a sound minimum, though it may have one."}, {"member": "PMe₃", "note": "One of its states wasn't found as a sound minimum, though it may have one."}, {"member": "py", "note": "[Ba with 2 py] → [vacancy] + BaF₂(py)₂.", "r²SCAN+rVV10": 5.62, "HSE06-D3(BJ)": 5.65, "rev-vdW-DF2": 5.04, "RPBE": 3.2, "ωB97M-V": 5.81}], "agreement": {"margin": 0.03, "all methods but RPBE": {"on_each_member's_sign": {"agree": 3, "disagree": 0}, "on_each_pair's_order": {"agree": 3, "disagree": 0}}, "all methods": {"on_each_member's_sign": {"agree": 3, "disagree": 0}, "on_each_pair's_order": {"agree": 2, "disagree": 1}}, "HSE06-D3(BJ) against r²SCAN+rVV10": {"on_each_member's_sign": {"agree": 3, "disagree": 0}, "on_each_pair's_order": {"agree": 3, "disagree": 0}, "mean_difference": -0.05, "mean_absolute_difference_as_percent_of_the_mean_size": 1.2, "mean_absolute_difference_in_changes_between_members_as_percent_of_their_mean_size": 42.4}, "rev-vdW-DF2 against r²SCAN+rVV10": {"on_each_member's_sign": {"agree": 3, "disagree": 0}, "on_each_pair's_order": {"agree": 3, "disagree": 0}, "mean_difference": -0.543, "mean_absolute_difference_as_percent_of_the_mean_size": 9.6, "mean_absolute_difference_in_changes_between_members_as_percent_of_their_mean_size": 18.2}, "ωB97M-V against r²SCAN+rVV10": {"on_each_member's_sign": {"agree": 3, "disagree": 0}, "on_each_pair's_order": {"agree": 3, "disagree": 0}, "mean_difference": 0.203, "mean_absolute_difference_as_percent_of_the_mean_size": 3.6, "mean_absolute_difference_in_changes_between_members_as_percent_of_their_mean_size": 24.2}, "RPBE against r²SCAN+rVV10": {"on_each_member's_sign": {"agree": 3, "disagree": 0}, "on_each_pair's_order": {"agree": 2, "disagree": 1}, "mean_difference": -2.15, "mean_absolute_difference_as_percent_of_the_mean_size": 38.0, "mean_absolute_difference_in_changes_between_members_as_percent_of_their_mean_size": 127.3}}}, {"quantity": "the energy of the whole removal from this site, in eV", "methods_and_checks": ["A model of a step in thermal atomic layer etching. Materials and reagents are varied systematically, so this pair needn't be a known or workable etch. Each value is the energy of its equation's right side less the left, so a large positive one is a very unfavourable step. What isn't in square brackets is a gas. Each gas is the one written molecule, though some would condense or form dimers, as those of Al and Ga do strongly. Plane-wave PAW DFT, with no zero-point terms. Learned potentials proposed the structures, r²SCAN+rVV10 converged them, and any other method is a single point on those. RPBE has no dispersion term, so can put a state that dispersion binds, as it does a large adsorbed molecule, far too high. This sort of step hasn't been checked against measurements on surfaces. With two or more ligands on the atom, one search alone can miss a far lower form. "], "members": [{"member": "CO", "note": "[surface] + 2 CO → [vacancy] + BaF₂(CO)₂.", "r²SCAN+rVV10": 5.47, "HSE06-D3(BJ)": 5.44, "rev-vdW-DF2": 5.05, "RPBE": 4.06, "ωB97M-V": 5.76}, {"member": "NH₃", "note": "[surface] + 2 NH₃ → [vacancy] + BaF₂(NH₃)₂.", "r²SCAN+rVV10": 4.63, "HSE06-D3(BJ)": 4.55, "rev-vdW-DF2": 4.24, "RPBE": 3.35, "ωB97M-V": 4.83}, {"member": "PEt₃", "note": "[surface] + 2 PEt₃ → [vacancy] + BaF₂(PEt₃)₂.", "r²SCAN+rVV10": 4.68, "HSE06-D3(BJ)": 4.49, "rev-vdW-DF2": 4.32, "RPBE": 3.81, "ωB97M-V": 4.88}, {"member": "PMe₃", "note": "[surface] + 2 PMe₃ → [vacancy] + BaF₂(PMe₃)₂.", "r²SCAN+rVV10": 4.78, "HSE06-D3(BJ)": 4.64, "rev-vdW-DF2": 4.43, "RPBE": 3.76, "ωB97M-V": 5.0}, {"member": "py", "note": "[surface] + 2 pyridine → [vacancy] + BaF₂(py)₂.", "r²SCAN+rVV10": 4.54, "HSE06-D3(BJ)": 4.48, "rev-vdW-DF2": 4.16, "RPBE": 3.59, "ωB97M-V": 4.7}], "agreement": {"margin": 0.03, "all methods but RPBE": {"on_each_member's_sign": {"agree": 5, "disagree": 0}, "on_each_pair's_order": {"agree": 8, "disagree": 1, "too_close_to_tell": 1}}, "all methods": {"on_each_member's_sign": {"agree": 5, "disagree": 0}, "on_each_pair's_order": {"agree": 6, "disagree": 3, "too_close_to_tell": 1}}, "HSE06-D3(BJ) against r²SCAN+rVV10": {"on_each_member's_sign": {"agree": 5, "disagree": 0}, "on_each_pair's_order": {"agree": 8, "disagree": 1, "too_close_to_tell": 1}, "mean_difference": -0.1, "mean_absolute_difference_as_percent_of_the_mean_size": 2.1, "mean_absolute_difference_in_changes_between_members_as_percent_of_their_mean_size": 19.9}, "rev-vdW-DF2 against r²SCAN+rVV10": {"on_each_member's_sign": {"agree": 5, "disagree": 0}, "on_each_pair's_order": {"agree": 10, "disagree": 0}, "mean_difference": -0.38, "mean_absolute_difference_as_percent_of_the_mean_size": 7.9, "mean_absolute_difference_in_changes_between_members_as_percent_of_their_mean_size": 8.5}, "ωB97M-V against r²SCAN+rVV10": {"on_each_member's_sign": {"agree": 5, "disagree": 0}, "on_each_pair's_order": {"agree": 10, "disagree": 0}, "mean_difference": 0.214, "mean_absolute_difference_as_percent_of_the_mean_size": 4.4, "mean_absolute_difference_in_changes_between_members_as_percent_of_their_mean_size": 13.9}, "RPBE against r²SCAN+rVV10": {"on_each_member's_sign": {"agree": 5, "disagree": 0}, "on_each_pair's_order": {"agree": 8, "disagree": 2}, "mean_difference": -1.11, "mean_absolute_difference_as_percent_of_the_mean_size": 22.9, "mean_absolute_difference_in_changes_between_members_as_percent_of_their_mean_size": 70.1}}}, {"quantity": "the energy of the whole removal from the bulk crystal, in eV", "methods_and_checks": ["A model of a step in thermal atomic layer etching. Materials and reagents are varied systematically, so this pair needn't be a known or workable etch. Each value is the energy of its equation's right side less the left, so a large positive one is a very unfavourable step. What isn't in square brackets is a gas. Each gas is the one written molecule, though some would condense or form dimers, as those of Al and Ga do strongly. Plane-wave PAW DFT, with no zero-point terms. Learned potentials proposed the structures, r²SCAN+rVV10 converged them, and any other method is a single point on those. RPBE has no dispersion term, so can put a state that dispersion binds, as it does a large adsorbed molecule, far too high. This sort of step hasn't been checked against measurements on surfaces. With two or more ligands on the atom, one search alone can miss a far lower form. "], "members": [{"member": "CO", "note": "[Ba's share of the crystal] + 2 CO → BaF₂(CO)₂.", "r²SCAN+rVV10": 3.53, "HSE06-D3(BJ)": 3.59, "rev-vdW-DF2": 3.23, "RPBE": 2.55, "ωB97M-V": 3.72}, {"member": "NH₃", "note": "[Ba's share of the crystal] + 2 NH₃ → BaF₂(NH₃)₂.", "r²SCAN+rVV10": 2.68, "HSE06-D3(BJ)": 2.7, "rev-vdW-DF2": 2.42, "RPBE": 1.83, "ωB97M-V": 2.78}, {"member": "PEt₃", "note": "[Ba's share of the crystal] + 2 PEt₃ → BaF₂(PEt₃)₂.", "r²SCAN+rVV10": 2.74, "HSE06-D3(BJ)": 2.64, "rev-vdW-DF2": 2.51, "RPBE": 2.3, "ωB97M-V": 2.83}, {"member": "PMe₃", "note": "[Ba's share of the crystal] + 2 PMe₃ → BaF₂(PMe₃)₂.", "r²SCAN+rVV10": 2.83, "HSE06-D3(BJ)": 2.79, "rev-vdW-DF2": 2.62, "RPBE": 2.25, "ωB97M-V": 2.96}, {"member": "py", "note": "[Ba's share of the crystal] + 2 pyridine → BaF₂(py)₂.", "r²SCAN+rVV10": 2.59, "HSE06-D3(BJ)": 2.63, "rev-vdW-DF2": 2.35, "RPBE": 2.08, "ωB97M-V": 2.66}], "agreement": {"margin": 0.03, "all methods but RPBE": {"on_each_member's_sign": {"agree": 5, "disagree": 0}, "on_each_pair's_order": {"agree": 8, "disagree": 1, "too_close_to_tell": 1}}, "all methods": {"on_each_member's_sign": {"agree": 5, "disagree": 0}, "on_each_pair's_order": {"agree": 6, "disagree": 3, "too_close_to_tell": 1}}, "HSE06-D3(BJ) against r²SCAN+rVV10": {"on_each_member's_sign": {"agree": 5, "disagree": 0}, "on_each_pair's_order": {"agree": 8, "disagree": 1, "too_close_to_tell": 1}, "mean_difference": -0.004, "mean_absolute_difference_as_percent_of_the_mean_size": 1.8, "mean_absolute_difference_in_changes_between_members_as_percent_of_their_mean_size": 19.7}, "rev-vdW-DF2 against r²SCAN+rVV10": {"on_each_member's_sign": {"agree": 5, "disagree": 0}, "on_each_pair's_order": {"agree": 10, "disagree": 0}, "mean_difference": -0.248, "mean_absolute_difference_as_percent_of_the_mean_size": 8.6, "mean_absolute_difference_in_changes_between_members_as_percent_of_their_mean_size": 10.3}, "ωB97M-V against r²SCAN+rVV10": {"on_each_member's_sign": {"agree": 5, "disagree": 0}, "on_each_pair's_order": {"agree": 10, "disagree": 0}, "mean_difference": 0.116, "mean_absolute_difference_as_percent_of_the_mean_size": 4.0, "mean_absolute_difference_in_changes_between_members_as_percent_of_their_mean_size": 13.8}, "RPBE against r²SCAN+rVV10": {"on_each_member's_sign": {"agree": 5, "disagree": 0}, "on_each_pair's_order": {"agree": 8, "disagree": 2}, "mean_difference": -0.672, "mean_absolute_difference_as_percent_of_the_mean_size": 23.4, "mean_absolute_difference_in_changes_between_members_as_percent_of_their_mean_size": 70.0}}}]}